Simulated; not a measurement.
{"series": "The wires of Cu2Al3 (D513) along [10-10]", "what_changes": "the diameter, and with it the cross-section's shape and any surplus element", "about": "These values are gathered from the members' own records, and the series may have further members that aren't given here. A pair of members is compared in the methods that have both. The methods disagree on it if two put it in opposite orders, each by more than any stated margin, and it's otherwise too close to tell if one is within that margin. Signs are counted likewise. A percentage is null where the mean size is within the margin. Agreement between methods doesn't show that they're right.", "quantities": [{"quantity": "the ballistic conductance per area along [10-10], in 1/(fΩ m²)", "methods_and_checks": ["Plane-wave DFT in VASP, for perfect, free-standing cuts through the crystal, relaxed in r²SCAN in their shortest repeat, and scaled to each other method's lattice. Sizes are nominal. The ballistic conductance counts the open channels at 300 K, and isn't a resistivity. It hasn't been checked against measurements."], "members": [{"member": "0.48 nm, of Al5Cu4", "note": "An atom moved by 1.4 Å from the ideal cut, so this has partly rebuilt itself, and may no longer have the named faces or the crystal's packing.", "r²SCAN": 0.842, "PBEsol": 0.843, "RPBE": 0.81}, {"member": "0.62 nm, of Al9Cu6", "note": "It has moments in r²SCAN, unlike the bulk in these runs. r²SCAN tends to overestimate a metal's moments, so they may be too large or spurious. Only r²SCAN's values are of a state with spin, as the other methods' final runs have none, which is part of their spread. In r²SCAN two starts ended in different states of the spins, and this is the lowest that we found.", "r²SCAN": 0.502, "PBEsol": 0.792, "RPBE": 0.823}, {"member": "0.74 nm, of Al13Cu8", "note": "An atom moved by 2.1 Å from the ideal cut, so this has partly rebuilt itself, and may no longer have the named faces or the crystal's packing.", "r²SCAN": 0.528, "PBEsol": 0.535, "RPBE": 0.524}, {"member": "0.99 nm, of Al22Cu16", "note": "It has moments in r²SCAN, unlike the bulk in these runs. r²SCAN tends to overestimate a metal's moments, so they may be too large or spurious. Only r²SCAN's and RPBE's values are of a state with spin, as the other methods' final runs have none, which is part of their spread. In r²SCAN two starts ended in different states of the spins, and this is the lowest that we found. In PBEsol and RPBE two starts ended in different states of the spins. ", "r²SCAN": 0.369, "PBEsol": 0.539, "RPBE": 0.459}], "agreement": {"margin": 0.02, "all methods": {"on_each_member's_sign": {"agree": 4, "disagree": 0}, "on_each_pair's_order": {"agree": 3, "disagree": 1, "too_close_to_tell": 2}}, "PBEsol against r²SCAN": {"on_each_member's_sign": {"agree": 4, "disagree": 0}, "on_each_pair's_order": {"agree": 4, "disagree": 1, "too_close_to_tell": 1}, "mean_difference": 0.117, "mean_absolute_difference_as_percent_of_the_mean_size": 20.9, "mean_absolute_difference_in_changes_between_members_as_percent_of_their_mean_size": 71.3}, "RPBE against r²SCAN": {"on_each_member's_sign": {"agree": 4, "disagree": 0}, "on_each_pair's_order": {"agree": 4, "disagree": 1, "too_close_to_tell": 1}, "mean_difference": 0.0938, "mean_absolute_difference_as_percent_of_the_mean_size": 19.9, "mean_absolute_difference_in_changes_between_members_as_percent_of_their_mean_size": 79.8}}}, {"quantity": "the excess energy over the bulk and any surplus element, for the nominal surface, in J/m²", "methods_and_checks": ["Plane-wave DFT in VASP, for perfect, free-standing cuts through the crystal, relaxed in r²SCAN in their shortest repeat, and scaled to each other method's lattice. Sizes are nominal. The ballistic conductance counts the open channels at 300 K, and isn't a resistivity. It hasn't been checked against measurements."], "members": [{"member": "0.48 nm, of Al5Cu4", "note": "An atom moved by 1.4 Å from the ideal cut, so this has partly rebuilt itself, and may no longer have the named faces or the crystal's packing.", "r²SCAN": 1.53, "PBEsol": 1.55, "RPBE": 1.14}, {"member": "0.62 nm, of Al9Cu6", "note": "It has moments in r²SCAN, unlike the bulk in these runs. r²SCAN tends to overestimate a metal's moments, so they may be too large or spurious. Only r²SCAN's values are of a state with spin, as the other methods' final runs have none, which is part of their spread. In r²SCAN two starts ended in different states of the spins, and this is the lowest that we found.", "r²SCAN": 1.56, "PBEsol": 1.56, "RPBE": 1.18}, {"member": "0.74 nm, of Al13Cu8", "note": "An atom moved by 2.1 Å from the ideal cut, so this has partly rebuilt itself, and may no longer have the named faces or the crystal's packing.", "r²SCAN": 1.36, "PBEsol": 1.38, "RPBE": 1.02}, {"member": "0.99 nm, of Al22Cu16", "note": "It has moments in r²SCAN, unlike the bulk in these runs. r²SCAN tends to overestimate a metal's moments, so they may be too large or spurious. Only r²SCAN's and RPBE's values are of a state with spin, as the other methods' final runs have none, which is part of their spread. In r²SCAN two starts ended in different states of the spins, and this is the lowest that we found. In PBEsol and RPBE two starts ended in different states of the spins. ", "r²SCAN": 1.51, "PBEsol": 1.52, "RPBE": 1.15}], "agreement": {"margin": 0.03, "all methods": {"on_each_member's_sign": {"agree": 4, "disagree": 0}, "on_each_pair's_order": {"agree": 3, "disagree": 0, "too_close_to_tell": 3}}, "PBEsol against r²SCAN": {"on_each_member's_sign": {"agree": 4, "disagree": 0}, "on_each_pair's_order": {"agree": 4, "disagree": 0, "too_close_to_tell": 2}, "mean_difference": 0.0125, "mean_absolute_difference_as_percent_of_the_mean_size": 0.8, "mean_absolute_difference_in_changes_between_members_as_percent_of_their_mean_size": 11.3}, "RPBE against r²SCAN": {"on_each_member's_sign": {"agree": 4, "disagree": 0}, "on_each_pair's_order": {"agree": 3, "disagree": 0, "too_close_to_tell": 3}, "mean_difference": -0.368, "mean_absolute_difference_as_percent_of_the_mean_size": 24.7, "mean_absolute_difference_in_changes_between_members_as_percent_of_their_mean_size": 27.4}}}]}